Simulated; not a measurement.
{"subject": "Diffusion of the Ru interstitial along the coincidence interface of RuAl(110) with N-terminated TiN(111)", "series": ["Interstitials diffusing along the coincidence interface of RuAl(110) with N-terminated TiN(111), in which the moving element changes", "Diffusion of the Ru interstitial along interfaces of RuAl (CsCl type), in which the liner or cap changes"], "method": "Plane-wave PAW r²SCAN, at a cutoff of 510 eV, with no spin–orbit coupling, zero-point energy, tunnelling or entropy. The periodic cell has 303 sites and one defect, 8.9 Å from its images. Its size is fixed, as are the atoms at its second interface, 12.1 Å away through the RuAl and 8.9 Å on the other side. The perfect crystal's cell has 128 sites, and meshes that are about as dense. A learned potential proposed the defect's forms and the hops between them, some of several atoms at once, from 4.5 Å into the RuAl, where heights are negative, to 1.0 Å beyond the interface. An optimiser of ours then relaxed on r²SCAN's forces the forms that might be lowest, and the forms and saddles of the lowest routes, aiming at 0.03 eV/Å, on 3 k-points and with a Gaussian smearing of 0.25 eV. Those runs had no spin. Hops in which atoms pass from site to site in a ring round the cell, or that take an antisite about half its width from the rest of the defect, were left out. Each relaxed hop was traced from end to end, in steps that move no atom by more than about 1 Å, so a short one may have no points but its ends and its top. No frequencies were calculated. Each energy is a single point on 18 k-points, with a search for lower electronic states, extrapolated from a smearing of 0.15 eV. There the program solves a few k-points and interpolates to the rest, and the search's trials take a coarser mesh. The other methods are such single points on r²SCAN's deciding structures, on 18 k-points, scaled to their own volume of RuAl: PBEsol (480 eV, lengths × 0.9975) and RPBE (480 eV, lengths × 1.0131). Lengths, charges and moments are r²SCAN's. A route is a chain of hops that carries the defect on without end, at least partly along the named direction, and its migration barrier is its highest point over that defect's lowest form. Forms with Ru on the other element's site, beside an extra atom of that, were sought too, and a barrier counts from one if it's lowest. Hops to them weren't sought systematically, though any that turned up count, and that atom wasn't followed away. The clean interface has the crystal's composition, and a strongly bound defect may mean that a real one doesn't. Each migration barrier counts from the lowest state in its own cell, so where the interface binds the mover it can have a higher one than the crystal and still carry more.", "known_errors": "In random cases without a gap, a second search, twice as hard and on another potential, changed the easiest direction's value by 0.03 eV on average (2% of the mean value), and by over 0.1 eV in 4 of 32, and the other direction's by 0.02 eV on average (1% of the mean value), and by over 0.1 eV in 3 of 32. In tests, mostly of metals' grain boundaries, a new search in a cell of about twice the area changed the easiest direction's value by 0.15 eV on average (8% of the mean value), and by over 0.1 eV in 7 of 12, and the other direction's by 0.13 eV on average (6% of the mean value), and by over 0.1 eV in 3 of 11. One ordered boundary or interface at 0 K isn't a real one, which is more disordered and has many routes.", "lab_check": "This sort missed its lab check, of activation energies along wires' interfaces. Differences between liners or caps were off by 0.39 eV, or 128% of their measured size. Real liners and caps are often amorphous, and ours are crystals.", "clean_interface": {"method": "r²SCAN", "surface_cells_of_wire_and_partner": [13, 21], "angle_between_their_shortest_lattice_vectors_deg": 11.3, "wire_strain_percent": 0, "partner_principal_strains_percent": [1.7, -1.2], "wire_thickness_A": 12.1, "partner_thickness_A": 8.9, "wire_atoms_in_a_full_layer": 26, "wire_atoms_added_at_the_interface": 0, "wires_outer_layers": [{"atoms": 26, "spacing_from_the_partners_first_layer_A": 1.68}], "pairs_across_the_interface": {"Al-N": {"shortest_A": 1.88, "within_2.3_A": {"pairs_per_nm2": 9.2, "mean_A": 2.01}}, "Al-Ti": {"shortest_A": 2.77, "within_3.37_A": {"pairs_per_nm2": 12.8, "mean_A": 3.13}}, "Ru-N": {"shortest_A": 1.94, "within_2.6_A": {"pairs_per_nm2": 14.1, "mean_A": 2.15}}, "Ru-Ti": {"shortest_A": 2.65, "within_3.67_A": {"pairs_per_nm2": 20.2, "mean_A": 3.22}}}, "work_of_separation_J_m2": 2.64, "work_of_parting_one_layer_within_the_wire_J_m2": 4.56, "found_by": "learned potentials' searches over translations and the number of the wire's formula units, with the lowest forms relaxed in r²SCAN. The orientation and termination were chosen, and the interface was kept sharp."}, "doubts": ["Some of these results are doubtful; see the notes after them."], "in_the_perfect_crystal": [{"defect": "the Ru interstitial", "searched": {"PET-MAD": {"starts": 88, "forms": 2, "paths": 24}, "r²SCAN": {"forms": 2, "paths": 1}}, "forms": [{"form": "A", "atoms_between_sites": ["Ru", "Ru"], "Ru_atom_farthest_off_a_site": {"neighbours_A": {"Ru": [2.31, 2.36], "Al": [2.44, 2.44, 2.44, 2.44]}, "next_atom_beyond_those_A": 3.05, "Voronoi_volume_A3": 13.1, "from_the_nearest_Ru_site_A": 1.17, "Bader_charge_e": -1.37}, "host_atoms_well_off_their_sites": 2, "over_the_lowest_form_eV": {"r²SCAN": 0.0}}], "main_hops": [{"hop": 1, "between_forms": ["A", "A"], "atoms_that_move_A": [["Ru", 1.3], ["Ru", 1.3], ["Ru", 1.16], ["Ru", 1.16], ["Ru", 1.06]], "Ru_at_the_top": {"neighbours_A": {"Ru": [2.34, 2.34], "Al": [2.43, 2.43, 2.43, 2.43]}, "next_atom_beyond_those_A": 3.25, "Voronoi_volume_A3": 13.2, "Bader_charge_e": -1.4}, "top_over_its_two_ends_eV": {"r²SCAN": [0.07, 0.07]}, "top_over_the_lowest_form_eV": {"r²SCAN": 0.07}}], "lowest_route_in_any_direction": {"hops_in_a_repeat": 1, "repeat_A": 5.97, "highest_hop": 1, "migration_barrier_eV": {"r²SCAN": 0.07, "PBEsol": 0.07, "RPBE": 0.06}}}], "at_the_interface": [{"defect": "the Ru interstitial", "searched": {"PET-MAD": {"starts": 396, "forms": 107, "paths": 798}, "r²SCAN": {"forms": 10, "paths": 11, "further_tops_looked_at": 7}}, "forms": [{"form": "A", "atoms_between_sites": ["Al", "Ru", "Ru"], "Ru_atom_farthest_off_a_site": {"height_A": -1.27, "neighbours_A": {"Ru": [2.36, 2.41, 2.72], "Al": [2.38, 2.41, 2.6, 2.9], "N": [2.42, 2.93]}, "next_atom_beyond_those_A": 2.97, "Voronoi_volume_A3": 13.1, "from_the_nearest_Ru_site_A": 1.26, "Bader_charge_e": -1.02}, "host_atoms_well_off_their_sites": 3, "over_the_lowest_form_eV": {"r²SCAN": 0.0}}, {"form": "B", "atoms_between_sites": ["Al", "Ru", "Ru"], "Ru_atom_farthest_off_a_site": {"height_A": -1.31, "neighbours_A": {"Ru": [2.35, 2.37, 2.68, 2.87], "Al": [2.38, 2.44, 2.59, 2.92, 2.94], "N": [2.63]}, "next_atom_beyond_those_A": 2.95, "Voronoi_volume_A3": 13.2, "from_the_nearest_Ru_site_A": 1.24, "Bader_charge_e": -1.02, "moment_muB": 0.14}, "host_atoms_well_off_their_sites": 2, "over_the_lowest_form_eV": {"r²SCAN": 0.09}}, {"form": "C", "atoms_between_sites": ["Al", "Ru", "Ru"], "Ru_atom_farthest_off_a_site": {"height_A": -1.3, "neighbours_A": {"Ru": [2.33, 2.35, 2.63, 2.85], "Al": [2.39, 2.43, 2.59], "N": [2.67, 2.84]}, "next_atom_beyond_those_A": 2.94, "Voronoi_volume_A3": 13.0, "from_the_nearest_Ru_site_A": 1.32, "Bader_charge_e": -0.97, "moment_muB": 0.09}, "host_atoms_well_off_their_sites": 3, "over_the_lowest_form_eV": {"r²SCAN": 0.17}}, {"form": "D", "atoms_between_sites": ["Ru", "Ru", "Ru"], "Ru_atom_farthest_off_a_site": {"height_A": -1.88, "neighbours_A": {"Ru": [2.31, 2.37], "Al": [2.34, 2.43, 2.48, 2.54]}, "next_atom_beyond_those_A": 2.98, "Voronoi_volume_A3": 13.3, "from_the_nearest_Ru_site_A": 1.4, "Bader_charge_e": -1.42}, "host_atoms_well_off_their_sites": 2, "over_the_lowest_form_eV": {"r²SCAN": 0.21}}, {"form": "E", "atoms_between_sites": ["Ru"], "Ru_atom_farthest_off_a_site": {"height_A": 0.15, "neighbours_A": {"N": [1.99, 2.0, 2.04]}, "next_atom_beyond_those_A": 2.29, "Voronoi_volume_A3": 10.3, "from_the_nearest_Ru_site_A": 1.84, "Bader_charge_e": -0.29}, "host_atoms_well_off_their_sites": 1, "over_the_lowest_form_eV": {"r²SCAN": 0.4}}, {"form": "F", "atoms_between_sites": ["Ru"], "Ru_atom_farthest_off_a_site": {"height_A": 0.3, "neighbours_A": {"N": [1.92, 1.98, 1.99]}, "next_atom_beyond_those_A": 2.3, "Voronoi_volume_A3": 9.7, "from_the_nearest_Ru_site_A": 1.72, "Bader_charge_e": -0.02}, "host_atoms_well_off_their_sites": 1, "over_the_lowest_form_eV": {"r²SCAN": 0.43}}, {"form": "G", "atoms_between_sites": ["Al", "Ru", "Ru"], "Ru_atom_farthest_off_a_site": {"height_A": -0.16, "neighbours_A": {"N": [1.98, 2.04, 2.2], "Al": [2.35], "Ru": [2.37]}, "next_atom_beyond_those_A": 2.65, "Voronoi_volume_A3": 11.3, "from_the_nearest_Ru_site_A": 1.7, "Bader_charge_e": -0.09}, "host_atoms_well_off_their_sites": 2, "over_the_lowest_form_eV": {"r²SCAN": 0.61}}, {"form": "H", "atoms_between_sites": ["Al", "Al", "Ru", "Ru"], "Ru_atom_farthest_off_a_site": {"height_A": -1.41, "neighbours_A": {"Ru": [2.32, 2.36], "Al": [2.32, 2.39]}, "next_atom_beyond_those_A": 2.64, "Voronoi_volume_A3": 13.2, "from_the_nearest_Ru_site_A": 1.19, "Bader_charge_e": -1.1, "moment_muB": 0.17}, "host_atoms_well_off_their_sites": 2, "over_the_lowest_form_eV": {"r²SCAN": 0.72}}, {"form": "I", "atoms_between_sites": ["Ru"], "Ru_atom_farthest_off_a_site": {"height_A": -0.17, "neighbours_A": {"N": [2.01, 2.05, 2.25], "Ru": [2.22, 2.34], "Al": [2.32], "Ti": [2.39]}, "next_atom_beyond_those_A": 2.61, "Voronoi_volume_A3": 10.4, "from_the_nearest_Ru_site_A": 1.61, "Bader_charge_e": -0.15}, "host_atoms_well_off_their_sites": 1, "over_the_lowest_form_eV": {"r²SCAN": 1.05}}], "main_hops": [{"hop": 1, "between_forms": ["C", "D"], "atoms_that_move_A": [["Ru", 2.58], ["Ru", 1.53], ["Ru", 1.37], ["Al", 0.95]], "Ru_at_the_top": {"height_A": -1.54, "neighbours_A": {"Ru": [2.23, 2.34, 2.63, 2.66], "Al": [2.26, 2.49, 2.56], "N": [2.62]}, "next_atom_beyond_those_A": 3.04, "Voronoi_volume_A3": 12.6, "Bader_charge_e": -1.05}, "top_over_its_two_ends_eV": {"r²SCAN": [0.96, 0.92]}, "top_over_the_lowest_form_eV": {"r²SCAN": 1.13}}, {"hop": 2, "between_forms": ["I", "G"], "atoms_that_move_A": [["Ru", 1.54], ["Al", 1.15], ["Al", 1.05], ["Ru", 0.93]], "Ru_at_the_top": {"height_A": -0.52, "neighbours_A": {"N": [2.11, 2.14, 2.46], "Ru": [2.31, 2.39], "Al": [2.37, 2.44, 2.6], "Ti": [2.64]}, "next_atom_beyond_those_A": 3.13, "Voronoi_volume_A3": 11.2, "Bader_charge_e": -0.47}, "top_over_its_two_ends_eV": {"r²SCAN": [0.19, 0.63]}, "top_over_the_lowest_form_eV": {"r²SCAN": 1.24}}, {"hop": 3, "between_forms": ["H", "G"], "atoms_that_move_A": [["Ru", 1.33], ["Al", 0.9], ["Ru", 0.83]], "Ru_at_the_top": {"height_A": -0.93, "neighbours_A": {"N": [2.18, 2.54], "Ru": [2.34, 2.63, 2.64], "Al": [2.43, 2.45, 2.54, 2.78]}, "next_atom_beyond_those_A": 2.97, "Voronoi_volume_A3": 12.3, "Bader_charge_e": -0.92, "moment_muB": 0.4}, "top_over_its_two_ends_eV": {"r²SCAN": [0.55, 0.66]}, "top_over_the_lowest_form_eV": {"r²SCAN": 1.27}}, {"hop": 4, "between_forms": ["C", "E"], "atoms_that_move_A": [["Ru", 2.06], ["Ru", 1.4], ["Al", 1.12]], "Ru_at_the_top": {"height_A": 0.22, "neighbours_A": {"N": [1.93, 1.94]}, "next_atom_beyond_those_A": 2.3, "Voronoi_volume_A3": 10.1, "Bader_charge_e": -0.31}, "top_over_its_two_ends_eV": {"r²SCAN": [1.33, 1.09]}, "top_over_the_lowest_form_eV": {"r²SCAN": 1.5}}], "lowest_route_along_[001]": {"hops_in_a_repeat": 6, "repeat_A": {"[001]": 2.98, "[1-10]": 8.44}, "highest_hop": 4, "migration_barrier_eV": {"r²SCAN": 1.5, "PBEsol": 1.34, "RPBE": 1.37}}, "lowest_route_along_[1-10]": {"hops_in_a_repeat": 6, "repeat_A": {"[001]": 2.98, "[1-10]": 8.44}, "highest_hop": 4, "migration_barrier_eV": {"r²SCAN": 1.5, "PBEsol": 1.34, "RPBE": 1.37}}}], "result": {"in the perfect crystal": {"migration_barrier_eV": {"r²SCAN": 0.07, "PBEsol": 0.07, "RPBE": 0.06}}, "along [001]": {"migration_barrier_eV": {"r²SCAN": 1.5, "PBEsol": 1.34, "RPBE": 1.37}}, "along [1-10]": {"migration_barrier_eV": {"r²SCAN": 1.5, "PBEsol": 1.34, "RPBE": 1.37}}, "segregation_energy_eV_negative_if_bound": {"r²SCAN": -1.22, "PBEsol": -1.86, "RPBE": -1.45}, "easiest_top_over_the_lowest_state_in_the_perfect_crystal_eV": {"r²SCAN": 0.28, "PBEsol": -0.52, "RPBE": -0.08}, "easiest_direction_less_the_perfect_crystal_eV": {"r²SCAN": 1.42, "PBEsol": 1.27, "RPBE": 1.3}, "agreement": "The methods agree on the sign. In r²SCAN, PBEsol and RPBE the migration barrier is higher along the interface. They span 0.15 eV, or 11% of the largest.", "with_the_segregation_energy_counted": {"about": "That difference plus the segregation energy is the change in the activation energy of the flux that this defect carries, while it's dilute and in equilibrium with the perfect crystal. A strongly bound one soon fills its sites, and then gains less. Another defect may carry more.", "easiest_direction_less_the_perfect_crystal_eV": {"r²SCAN": 0.2, "PBEsol": -0.59, "RPBE": -0.14}, "agreement": "The methods disagree on the sign. In PBEsol and RPBE that flux has a lower activation energy along the interface. In r²SCAN that flux has a higher activation energy along the interface. They span 0.79 eV, or 134% of the largest."}, "log10_rates": {"about": "The common logarithm of (kT/h) exp(−E/kT), per second, with that migration barrier as E. The prefactor is assumed, and entropies and correlation are left out, so it may be off by a few powers of ten. It's for a defect that is already there.", "at_100_C": {"easiest direction": {"r²SCAN": -7.4, "PBEsol": -5.2, "RPBE": -5.6, "spread": 2.2}, "perfect crystal": {"r²SCAN": 11.9, "PBEsol": 11.9, "RPBE": 12.1, "spread": 0.2}}, "at_400_C": {"easiest direction": {"r²SCAN": 1.9, "PBEsol": 3.1, "RPBE": 2.9, "spread": 1.2}, "perfect crystal": {"r²SCAN": 12.6, "PBEsol": 12.6, "RPBE": 12.7, "spread": 0.1}}}}, "structures": {"of": "the Ru interstitial, at the interface, relaxed in r²SCAN", "cell_A": [[-2.9827, 8.4365, 0.0], [-17.8964, -4.2182, 0.0], [0.0428, -0.6317, 20.9972]], "interface_at_z_A": 10.5, "symbols": "Al Al Al Al Al Al Al Al Al Al Al Al Al Ti Ti Ti Ti Ti Ti Ti Ti Ti Ti Ti Ti Ti Ti Ti Ti Ti Ti Ti Ti Ti N N N N N N N N N N N N N N N N N N N N N Ru Ru Ru Ru Ru Ru Ru Ru Ru Ru Ru Ru Ru Al Al Al Al Al Al Al Al Al Al Al Al Al Al Al Al Al Al Al Al Al Al Al Al Al Al Al Al Al Al Al Al Al Al Al Al Al Al Al Al Al Al Al Al Al Al Al Al Al Al Al Al Al Al Al Al Al Al Al Al Al Al Al Al Al N N N N N N N N N N N N N N N N N N N N N Ti Ti Ti Ti Ti Ti Ti Ti Ti Ti Ti Ti Ti Ti Ti Ti Ti Ti Ti Ti Ti N N N N N N N N N N N N N N N N N N N N N Ti Ti Ti Ti Ti Ti Ti Ti Ti Ti Ti Ti Ti Ti Ti Ti Ti Ti Ti Ti Ti N N N N N N N N N N N N N N N N N N N N N Ru Ru Ru Ru Ru Ru Ru Ru Ru Ru Ru Ru Ru Ru Ru Ru Ru Ru Ru Ru Ru Ru Ru Ru Ru Ru Ru Ru Ru Ru Ru Ru Ru Ru Ru Ru Ru Ru Ru Ru Ru Ru Ru Ru Ru Ru Ru Ru Ru Ru Ru Ru Ru Ru Ru Ru Ru Ru Ru Ru Ru Ru Ru Ru Ru Ru", "lowest_form_A": [[4.07, -2.96, 20.23], [7.05, -7.25, 20.27], [7.02, -2.95, 20.13], [10.07, -7.24, 20.22], [9.94, -2.94, 20.15], [10.05, 1.24, 20.07], [12.95, -2.95, 20.23], [12.98, 1.25, 20.24], [15.9, -2.94, 20.19], [15.91, 1.29, 20.24], [18.9, -2.94, 20.0], [1.04, -3.0, 20.2], [4.07, -7.22, 20.16], [9.65, 1.23, 17.33], [9.64, -6.64, 17.4], [6.63, -6.01, 17.51], [14.61, 2.84, 17.38], [14.6, -4.99, 17.34], [11.64, -4.39, 17.37], [8.69, -3.79, 17.4], [5.67, -3.2, 17.34], [4.65, -8.25, 17.39], [19.56, -3.42, 17.26], [16.62, -2.8, 17.28], [13.67, -2.16, 17.41], [10.69, -1.56, 17.45], [7.67, -1.01, 17.46], [4.68, -0.43, 17.42], [3.65, -5.4, 17.45], [18.61, -0.58, 17.48], [15.66, 0.02, 17.44], [12.64, 0.64, 17.35], [2.67, -2.58, 17.34], [17.58, 2.24, 17.33], [12.95, -5.62, 18.62], [10.05, -4.92, 18.53], [7.0, -4.25, 18.61], [17.94, -3.88, 18.43], [14.98, -3.34, 18.5], [12.02, -2.62, 18.53], [9.03, -2.16, 18.51], [5.99, -1.6, 18.4], [4.98, -6.58, 18.49], [2.0, -6.07, 18.4], [16.96, -1.17, 18.32], [13.97, -0.44, 18.32], [10.95, 0.21, 18.43], [7.99, 0.69, 18.52], [8.03, -7.13, 18.57], [3.89, -3.72, 18.49], [0.98, -3.05, 18.32], [15.96, 1.76, 18.38], [12.97, 2.33, 18.62], [3.01, -0.92, 18.32], [3.0, -8.7, 18.33], [2.6, -5.1, 20.08], [2.6, -0.89, 20.22], [5.61, -5.18, 19.99], [5.53, -0.87, 20.19], [8.58, -5.18, 19.93], [8.48, -0.85, 20.08], [11.48, -5.02, 20.03], [11.48, -0.91, 20.07], [14.46, -5.02, 19.99], [14.42, -0.83, 20.17], [17.39, -5.05, 20.1], [17.35, -0.87, 20.23], [17.5, 3.38, 20.18], [4.01, -0.23, 1.3], [6.97, -4.47, 1.23], [7.01, -0.24, 1.23], [9.95, -4.46, 1.25], [9.98, -0.24, 1.18], [12.97, -4.45, 1.26], [12.9, -0.24, 1.27], [15.91, -4.44, 1.26], [15.88, -0.22, 1.34], [18.85, -4.44, 1.25], [18.94, -0.22, 1.26], [0.96, -0.23, 1.29], [4.0, -4.46, 1.24], [6.96, -6.56, 3.31], [7.0, -2.34, 3.28], [9.99, -6.56, 3.31], [9.96, -2.36, 3.31], [9.98, 1.88, 3.3], [12.94, -2.34, 3.33], [12.9, 1.88, 3.32], [15.92, -2.32, 3.32], [15.9, 1.9, 3.33], [18.87, -2.32, 3.3], [0.97, -2.32, 3.3], [3.95, -6.54, 3.3], [3.98, -2.32, 3.3], [6.96, -4.44, 5.43], [7.11, -0.24, 5.31], [9.99, -4.46, 5.41], [9.95, -0.25, 5.44], [12.97, -4.43, 5.46], [12.93, -0.22, 5.45], [15.9, -4.43, 5.46], [15.91, -0.19, 5.46], [18.85, -4.41, 5.45], [18.84, -0.2, 5.44], [0.99, -0.17, 5.46], [3.97, -4.41, 5.43], [3.9, -0.22, 5.36], [6.99, -2.37, 7.54], [10.1, -6.52, 7.45], [9.97, -2.35, 7.43], [9.96, 1.86, 7.52], [12.97, -2.32, 7.52], [12.9, 1.89, 7.52], [15.89, -2.3, 7.59], [15.91, 1.94, 7.53], [18.79, -2.29, 7.52], [0.96, -2.24, 7.53], [3.92, -6.5, 7.39], [3.86, -2.37, 7.31], [6.92, -6.51, 7.46], [7.2, -0.38, 9.91], [10.02, -4.62, 9.59], [10.02, -0.3, 9.59], [12.94, -4.47, 9.56], [12.96, -0.25, 9.57], [15.85, -4.43, 9.72], [15.93, -0.22, 9.66], [18.8, -4.33, 9.55], [18.81, -0.12, 9.62], [0.87, 0.0, 9.53], [3.72, -4.2, 9.53], [3.55, 0.41, 10.18], [7.33, -4.78, 9.55], [7.95, -7.22, 11.48], [5.14, -6.64, 11.49], [2.03, -5.91, 11.43], [12.94, -5.57, 11.17], [9.99, -4.97, 11.48], [7.1, -4.42, 11.49], [4.04, -3.8, 11.41], [18.96, 1.04, 11.17], [17.92, -3.91, 11.26], [14.97, -3.45, 11.35], [11.96, -2.8, 11.46], [8.95, -2.07, 11.5], [6.03, -1.39, 11.35], [3.03, -0.88, 11.46], [20.89, -4.58, 11.28], [16.89, -1.05, 11.29], [13.9, -0.62, 11.27], [10.94, 0.11, 11.29], [8.0, 0.64, 11.4], [15.85, 1.65, 11.26], [12.96, 2.38, 11.2], [6.34, 0.16, 12.52], [6.36, -7.69, 12.72], [3.4, -7.05, 12.3], [11.32, 1.75, 12.46], [11.32, -6.08, 12.43], [8.35, -5.52, 12.42], [5.39, -4.92, 12.4], [2.38, -4.3, 12.5], [16.28, 3.39, 12.38], [16.26, -4.47, 12.47], [13.28, -3.87, 12.45], [10.27, -3.26, 12.36], [7.35, -2.66, 12.45], [4.39, -2.07, 12.38], [1.36, -1.5, 12.32], [18.24, -2.23, 12.34], [15.23, -1.68, 12.34], [12.26, -1.07, 12.39], [9.32, -0.44, 12.53], [17.22, 0.54, 12.41], [14.27, 1.15, 12.42], [9.65, -6.62, 13.75], [6.68, -6.01, 13.8], [3.7, -5.44, 13.7], [14.6, -5.02, 13.68], [11.64, -4.41, 13.73], [8.67, -3.8, 13.76], [5.69, -3.21, 13.72], [2.69, -2.58, 13.67], [19.57, -3.4, 13.64], [16.59, -2.78, 13.65], [13.62, -2.2, 13.68], [10.65, -1.6, 13.72], [7.68, -0.99, 13.77], [4.71, -0.42, 13.78], [4.65, -8.24, 13.72], [18.59, -0.57, 13.65], [15.6, 0.01, 13.64], [12.63, 0.61, 13.65], [9.66, 1.24, 13.7], [17.58, 2.22, 13.62], [14.6, 2.81, 13.64], [8.02, 0.71, 14.96], [8.01, -7.14, 15.03], [4.97, -6.52, 14.97], [12.94, 2.31, 14.89], [12.98, -5.55, 14.91], [10.02, -4.94, 14.94], [7.02, -4.38, 14.96], [4.03, -3.74, 14.92], [3.02, -8.76, 14.82], [17.9, -3.97, 14.84], [14.94, -3.34, 14.88], [11.97, -2.72, 14.93], [9.0, -2.12, 14.96], [6.01, -1.51, 14.94], [3.02, -0.98, 14.94], [1.98, -5.95, 14.88], [16.94, -1.12, 14.86], [13.96, -0.51, 14.86], [10.99, 0.11, 14.92], [1.01, -3.13, 14.88], [15.9, 1.71, 14.87], [11.32, -6.05, 16.15], [8.34, -5.47, 16.21], [5.34, -4.9, 16.19], [16.26, -4.48, 16.1], [13.29, -3.85, 16.15], [10.32, -3.24, 16.16], [7.34, -2.68, 16.16], [4.35, -2.08, 16.13], [3.34, -7.08, 16.07], [18.24, -2.25, 16.06], [15.27, -1.64, 16.08], [12.31, -1.03, 16.12], [9.33, -0.46, 16.15], [6.37, 0.14, 16.17], [6.35, -7.66, 16.15], [2.34, -4.29, 16.1], [17.26, 0.55, 16.06], [14.28, 1.17, 16.08], [11.32, 1.78, 16.12], [1.34, -1.44, 16.07], [19.23, -5.08, 16.05], [2.5, -2.34, 1.19], [5.46, -6.56, 1.2], [5.51, -2.38, 1.17], [8.5, -6.54, 1.22], [8.47, -2.38, 1.15], [8.5, 1.9, 1.17], [11.43, -2.38, 1.2], [11.42, 1.89, 1.14], [14.42, -2.34, 1.21], [14.4, 1.89, 1.24], [17.42, -2.31, 1.17], [17.39, 1.87, 1.2], [2.46, -6.56, 1.16], [2.46, -0.21, 3.32], [5.47, -4.43, 3.32], [5.5, -0.23, 3.32], [8.47, -4.46, 3.33], [8.51, -0.24, 3.26], [11.47, -4.45, 3.33], [11.44, -0.24, 3.32], [14.43, -4.44, 3.34], [14.4, -0.22, 3.37], [17.39, -4.43, 3.35], [17.4, -0.22, 3.35], [17.37, 4.02, 3.35], [2.48, -4.43, 3.33], [5.46, -6.51, 5.4], [5.51, -2.29, 5.39], [8.48, -6.59, 5.41], [8.47, -2.37, 5.4], [11.49, -6.56, 5.39], [11.47, -2.33, 5.42], [11.44, 1.88, 5.44], [14.44, -2.32, 5.46], [14.41, 1.9, 5.43], [17.36, -2.31, 5.46], [17.38, 1.93, 5.44], [2.44, -6.51, 5.41], [2.42, -2.31, 5.38], [5.47, -4.36, 7.57], [5.55, -0.18, 7.28], [8.53, -4.49, 7.49], [8.41, -0.26, 7.58], [11.49, -4.44, 7.55], [11.44, -0.23, 7.57], [14.45, -4.45, 7.64], [14.43, -0.18, 7.59], [17.36, -4.45, 7.6], [17.36, -0.14, 7.63], [20.34, -4.38, 7.55], [2.38, -4.37, 7.54], [2.54, -0.17, 7.63], [4.87, -1.32, 9.23], [8.52, -6.87, 9.41], [8.62, -2.43, 9.56], [11.52, -6.63, 9.69], [11.49, -2.41, 9.62], [11.45, 1.8, 9.81], [14.43, -2.29, 9.73], [14.41, 1.85, 9.75], [17.4, -2.31, 9.7], [17.31, 2.09, 9.88], [2.39, -6.39, 9.57], [2.32, -2.05, 9.83], [5.22, -6.21, 9.48], [5.8, -3.21, 10.4]], "top_of_the_easiest_route_A": [[4.07, -2.96, 20.23], [7.05, -7.25, 20.27], [7.02, -2.95, 20.13], [10.07, -7.24, 20.22], [9.94, -2.94, 20.15], [10.05, 1.24, 20.07], [12.95, -2.95, 20.23], [12.98, 1.25, 20.24], [15.9, -2.94, 20.19], [15.91, 1.29, 20.24], [18.9, -2.94, 20.0], [1.04, -3.0, 20.2], [4.07, -7.22, 20.16], [9.65, 1.23, 17.33], [9.64, -6.64, 17.4], [6.63, -6.01, 17.51], [14.61, 2.84, 17.38], [14.6, -4.99, 17.34], [11.64, -4.39, 17.37], [8.69, -3.79, 17.4], [5.67, -3.2, 17.34], [4.65, -8.25, 17.39], [19.56, -3.42, 17.26], [16.62, -2.8, 17.28], [13.67, -2.16, 17.41], [10.69, -1.56, 17.45], [7.67, -1.01, 17.46], [4.68, -0.43, 17.42], [3.65, -5.4, 17.45], [18.61, -0.58, 17.48], [15.66, 0.02, 17.44], [12.64, 0.64, 17.35], [2.67, -2.58, 17.34], [17.58, 2.24, 17.33], [12.95, -5.62, 18.62], [10.05, -4.92, 18.53], [7.0, -4.25, 18.61], [17.94, -3.88, 18.43], [14.98, -3.34, 18.5], [12.02, -2.62, 18.53], [9.03, -2.16, 18.51], [5.99, -1.6, 18.4], [4.98, -6.58, 18.49], [2.0, -6.07, 18.4], [16.96, -1.17, 18.32], [13.97, -0.44, 18.32], [10.95, 0.21, 18.43], [7.99, 0.69, 18.52], [8.03, -7.13, 18.57], [3.89, -3.72, 18.49], [0.98, -3.05, 18.32], [15.96, 1.76, 18.38], [12.97, 2.33, 18.62], [3.01, -0.92, 18.32], [3.0, -8.7, 18.33], [2.6, -5.1, 20.08], [2.6, -0.89, 20.22], [5.61, -5.18, 19.99], [5.53, -0.87, 20.19], [8.58, -5.18, 19.93], [8.48, -0.85, 20.08], [11.48, -5.02, 20.03], [11.48, -0.91, 20.07], [14.46, -5.02, 19.99], [14.42, -0.83, 20.17], [17.39, -5.05, 20.1], [17.35, -0.87, 20.23], [17.5, 3.38, 20.18], [4.02, -0.24, 1.31], [6.97, -4.47, 1.23], [7.02, -0.24, 1.24], [9.95, -4.46, 1.25], [9.96, -0.25, 1.2], [12.97, -4.45, 1.26], [12.9, -0.24, 1.27], [15.92, -4.44, 1.25], [15.89, -0.23, 1.34], [18.85, -4.45, 1.25], [18.94, -0.23, 1.25], [0.98, -0.24, 1.3], [4.0, -4.47, 1.23], [6.98, -6.57, 3.32], [6.99, -2.35, 3.31], [9.98, -6.57, 3.32], [9.94, -2.35, 3.32], [9.97, 1.87, 3.31], [12.95, -2.35, 3.33], [12.91, 1.87, 3.32], [15.94, -2.34, 3.32], [15.91, 1.87, 3.33], [18.89, -2.34, 3.31], [1.0, -2.34, 3.32], [3.95, -6.56, 3.3], [3.99, -2.34, 3.31], [6.98, -4.46, 5.42], [6.99, -0.23, 5.44], [9.94, -4.45, 5.42], [9.95, -0.24, 5.45], [13.02, -4.44, 5.38], [12.93, -0.23, 5.45], [15.92, -4.45, 5.45], [15.94, -0.22, 5.45], [18.87, -4.45, 5.45], [18.89, -0.23, 5.46], [0.98, -0.23, 5.43], [3.94, -4.45, 5.4], [4.01, -0.23, 5.44], [6.95, -2.35, 7.53], [10.02, -6.54, 7.48], [9.98, -2.32, 7.44], [9.97, 1.85, 7.53], [13.02, -2.31, 7.48], [12.92, 1.88, 7.51], [15.93, -2.33, 7.58], [15.93, 1.89, 7.52], [18.86, -2.34, 7.54], [0.99, -2.33, 7.53], [3.95, -6.56, 7.46], [3.93, -2.32, 7.51], [6.91, -6.54, 7.41], [7.06, -0.34, 9.81], [10.31, -4.29, 9.26], [9.98, -0.27, 9.61], [12.99, -4.46, 9.55], [13.02, -0.22, 9.56], [15.88, -4.46, 9.72], [15.98, -0.27, 9.64], [18.84, -4.4, 9.57], [18.88, -0.26, 9.64], [0.94, -0.18, 9.51], [3.93, -4.46, 9.56], [3.84, -0.27, 9.6], [6.67, -4.36, 9.42], [8.05, -7.08, 11.5], [4.98, -6.54, 11.49], [2.02, -5.86, 11.39], [13.11, -5.53, 11.22], [10.46, -5.1, 11.08], [6.84, -4.39, 11.47], [4.07, -3.71, 11.32], [18.91, 1.02, 11.18], [17.93, -3.91, 11.26], [15.0, -3.43, 11.35], [11.99, -2.77, 11.47], [8.98, -2.07, 11.51], [6.02, -1.4, 11.4], [3.03, -0.88, 11.31], [20.87, -4.55, 11.23], [16.89, -1.07, 11.29], [13.91, -0.61, 11.27], [10.94, 0.1, 11.29], [7.99, 0.62, 11.37], [15.87, 1.68, 11.27], [12.99, 2.39, 11.19], [6.35, 0.21, 12.5], [6.34, -7.63, 12.37], [3.33, -7.03, 12.38], [11.34, 1.77, 12.45], [11.41, -6.09, 12.42], [8.24, -5.55, 12.86], [5.31, -4.85, 12.47], [2.33, -4.24, 12.44], [16.27, 3.4, 12.39], [16.28, -4.45, 12.47], [13.31, -3.88, 12.44], [10.33, -3.32, 12.3], [7.32, -2.65, 12.33], [4.37, -2.03, 12.37], [1.38, -1.43, 12.3], [18.25, -2.21, 12.34], [15.23, -1.66, 12.34], [12.25, -1.06, 12.38], [9.32, -0.46, 12.52], [17.23, 0.56, 12.4], [14.28, 1.15, 12.42], [9.69, -6.61, 13.77], [6.59, -6.04, 13.81], [3.65, -5.4, 13.7], [14.63, -5.01, 13.7], [11.64, -4.41, 13.7], [8.66, -3.8, 13.79], [5.66, -3.18, 13.73], [2.68, -2.56, 13.64], [19.56, -3.38, 13.64], [16.6, -2.77, 13.66], [13.64, -2.19, 13.69], [10.66, -1.61, 13.71], [7.67, -1.0, 13.75], [4.67, -0.38, 13.74], [4.65, -8.24, 13.67], [18.58, -0.56, 13.65], [15.6, 0.01, 13.64], [12.64, 0.61, 13.66], [9.69, 1.22, 13.71], [17.59, 2.24, 13.61], [14.61, 2.82, 13.64], [8.0, 0.73, 14.95], [7.98, -7.17, 15.04], [4.99, -6.53, 14.94], [12.95, 2.31, 14.89], [12.99, -5.54, 14.91], [10.04, -4.94, 14.96], [6.96, -4.34, 15.0], [3.98, -3.72, 14.91], [3.0, -8.76, 14.82], [17.91, -3.96, 14.84], [14.94, -3.34, 14.89], [11.97, -2.72, 14.92], [8.99, -2.15, 14.93], [6.02, -1.52, 14.92], [3.01, -0.92, 14.86], [1.98, -5.93, 14.87], [16.94, -1.11, 14.86], [13.96, -0.51, 14.88], [11.0, 0.11, 14.91], [1.01, -3.1, 14.86], [15.9, 1.71, 14.86], [11.32, -6.06, 16.16], [8.32, -5.47, 16.21], [5.31, -4.9, 16.19], [16.26, -4.48, 16.1], [13.3, -3.85, 16.15], [10.33, -3.24, 16.17], [7.33, -2.66, 16.16], [4.33, -2.05, 16.11], [3.33, -7.07, 16.06], [18.24, -2.24, 16.06], [15.28, -1.64, 16.08], [12.3, -1.04, 16.12], [9.33, -0.46, 16.14], [6.36, 0.13, 16.17], [6.33, -7.66, 16.14], [2.33, -4.28, 16.1], [17.26, 0.56, 16.06], [14.29, 1.18, 16.08], [11.32, 1.78, 16.11], [1.35, -1.42, 16.05], [19.24, -5.07, 16.05], [2.51, -2.35, 1.2], [5.47, -6.57, 1.21], [5.52, -2.38, 1.18], [8.5, -6.55, 1.22], [8.47, -2.38, 1.15], [8.5, 1.9, 1.18], [11.43, -2.38, 1.2], [11.42, 1.88, 1.15], [14.42, -2.35, 1.21], [14.4, 1.88, 1.24], [17.42, -2.32, 1.17], [17.4, 1.87, 1.2], [2.46, -6.57, 1.15], [2.49, -0.23, 3.35], [5.47, -4.46, 3.31], [5.5, -0.24, 3.33], [8.47, -4.46, 3.32], [8.48, -0.24, 3.31], [11.45, -4.46, 3.34], [11.43, -0.24, 3.32], [14.45, -4.45, 3.32], [14.41, -0.24, 3.36], [17.4, -4.45, 3.34], [17.42, -0.24, 3.35], [17.38, 3.99, 3.34], [2.48, -4.45, 3.32], [5.45, -6.56, 5.38], [5.48, -2.35, 5.42], [8.48, -6.57, 5.42], [8.45, -2.34, 5.43], [11.47, -6.56, 5.42], [11.47, -2.34, 5.4], [11.45, 1.87, 5.43], [14.47, -2.33, 5.44], [14.42, 1.88, 5.43], [17.4, -2.33, 5.46], [17.4, 1.88, 5.44], [2.46, -6.56, 5.42], [2.48, -2.33, 5.43], [5.39, -4.43, 7.46], [5.51, -0.23, 7.62], [8.46, -4.49, 7.58], [8.44, -0.23, 7.62], [11.58, -4.45, 7.4], [11.47, -0.22, 7.58], [14.48, -4.46, 7.62], [14.46, -0.19, 7.57], [17.39, -4.47, 7.6], [17.4, -0.2, 7.62], [20.35, -4.46, 7.55], [2.45, -4.42, 7.59], [2.48, -0.23, 7.53], [5.35, -2.3, 9.68], [8.34, -6.77, 9.49], [8.6, -2.4, 9.58], [11.42, -6.52, 9.72], [11.61, -2.32, 9.58], [11.45, 1.81, 9.8], [14.47, -2.3, 9.72], [14.45, 1.83, 9.76], [17.44, -2.36, 9.71], [17.33, 1.97, 9.86], [2.48, -6.55, 9.59], [2.37, -2.26, 9.77], [5.39, -6.56, 9.57], [8.59, -4.74, 10.71]]}, "notes_on_the_results": {"doubts": ["For the Ru interstitial, at the interface: the host can rebuild around it into a structure that is 0.10 eV lower in r²SCAN, at the relaxations' settings. That was set aside, so its forms here are only metastable, and a route through rebuilt ones might have a lower top."]}, "run_times": ["search for forms and paths on the learned potential PET-MAD (304 atoms): 25,665 s on 16 vCPUs (AMD EPYC).", "r²SCAN relaxations of forms, paths and saddles in the DFT code, 25 runs (304 atoms): 343 to 14,440 s each on 16 vCPUs (AMD EPYC, AMD EPYC 9755, Intel Xeon, Intel Xeon 6975P-C, Intel Xeon Platinum 8259CL).", "search for forms and paths on the learned potential PET-MAD, 10 runs (129 to 304 atoms): 3 to 8,637 s each on 8 vCPUs (AMD EPYC, Intel Xeon).", "r²SCAN single point, with a search for lower electronic states, in the DFT code, 14 runs (303 to 304 atoms): 79 to 131 s each on one H100.", "PBEsol stresses of the perfect crystal, for its lattice, in the DFT code (2 atoms): 5 s on 16 vCPUs (AMD EPYC).", "PBEsol single point, with a search for lower electronic states, in the DFT code, 2 runs (304 atoms): 37 to 43 s each on one H100.", "RPBE stresses of the perfect crystal, for its lattice, in the DFT code (2 atoms): 5 s on 16 vCPUs (AMD EPYC).", "RPBE single point, with a search for lower electronic states, in the DFT code, 3 runs (129 to 304 atoms): 21 to 50 s each on one H100.", "PBEsol single point, with a search for lower electronic states, in the DFT code, 4 runs (128 to 303 atoms): 19 to 40 s each on one H200.", "RPBE single point, with a search for lower electronic states, in the DFT code, 3 runs (128 to 303 atoms): 21 to 42 s each on one H200.", "r²SCAN relaxations of forms, paths and saddles in the DFT code, 3 runs (129 atoms): 369 to 1,382 s each on 8 vCPUs (AMD EPYC).", "r²SCAN single point, with a search for lower electronic states, in the DFT code, 2 runs (129 atoms): 36 to 38 s each on one H200.", "r²SCAN single point, with a search for lower electronic states, in the DFT code (128 atoms): 307 s on 16 vCPUs (AMD EPYC)."]}